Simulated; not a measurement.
{"formula": "Ba6Gd2W3O18", "space_group": "R-3m", "property": "Bader charges", "method": {"name": "r²SCAN, with Bader's analysis of the density", "program": "our DFT code", "known_error": "In our tests on over 100 crystals, our DFT code's and VASP's mean charges of an element differed by 0.01 e in the median, and by about 0.3 e at most, in perchlorates, where our DFT code's match a calculation with all the electrons."}, "notes": ["Sites are numbered by element in the order of the structure's list, and are given only where an element's atoms differ by 0.05 e or more.", "A Bader charge is not an oxidation state: in a salt it's usually smaller, and in an alloy it also counts how the atoms share the space.", "Our own script averages the atoms' charges, and gives any maximum of the density on a bond between two like atoms of a non-metal or metalloid to those atoms.", "The values leave out spin–orbit coupling.", "The remaining notes are on the crystal's structure and ground state.", "In a wide-gap oxide of Ti, V, Nb, Ta, Mo or W, the gap in r²SCAN is typically 0 to 15% below the measured edge of absorption, by our tests.", "r²SCAN can choose the wrong magnetic order, or give one to a crystal that really has none."], "caution": "The crystal's structure or ground state is in some doubt; see the notes after the results.", "values": {"mean_charges_e": {"Ba": 1.61, "Gd": 2.11, "W": 3.12, "O": -1.29}, "charges_of_unlike_sites_e": {"O1": -1.36, "O2": -1.31, "O3": -1.21}, "mean_basin_volumes_Å3": {"Ba": 22.8, "Gd": 13.8, "W": 8.6, "O": 13.7}}, "structure": {"cell": {"a": 5.922, "c": 43.114}, "sites": [["Ba", "6c", 0, 0, 0.0889], ["Ba", "6c", 0, 0, 0.1869], ["Ba", "6c", 0, 0, 0.364], ["Gd", "6c", 0, 0, 0.2749], ["W", "3a", 0, 0, 0], ["W", "6c", 0, 0, 0.4496], ["O", "18h", 0.1516, 0.8484, 0.4192], ["O", "18h", 0.1537, 0.8463, 0.9745], ["O", "18h", 0.1578, 0.8422, 0.5299]], "relaxed_in": "r²SCAN", "starting_structure": "a guess, made by putting other elements into another crystal's structure, and relaxing or resizing it with learned potentials"}, "ground_state": {"method": "r²SCAN", "program": "our DFT code", "energy_above_hull_meV_per_atom": 0, "magnetic_order": "ferromagnetic", "kind_of_order_is_decided_in_this_method": false}, "notes_on_the_results": {"notes": ["The remaining notes are on the crystal's structure and ground state.", "The magnetic order is undecided, since the lowest states are too close to rank with confidence.", "The gap depends on the order: in r²SCAN and on the same k-points, another state, with opposed spins and no net moment, has a gap that is 0.08 eV wider."]}, "run_times": {"this_property": ["Our DFT code, r²SCAN single point with Bader charges (29 atoms, 100 k-points, spin-polarised): 82 s on 16 vCPUs (Intel Xeon)."]}}